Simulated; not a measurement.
{"formula": "BaRhOF4", "space_group": "Pbcm", "property": "plasma frequency and Fermi velocity", "method": {"name": "r²SCAN", "program": "The DFT code and BoltzTraP2 26.3.1", "known_error": "In our tests on 28 metals, its plasma frequencies missed the measured ones by 13% in the median and were mostly too high, most of all in the magnets Fe and FeSn, at 1.7 and 2.6 times the measured."}, "notes": ["BoltzTraP2 interpolated the bands from 252 irreducible k-points. The sums over the Fermi surface are at 300 K, without spin–orbit coupling. The plasma frequency is Drude's, unscreened. All electrons are taken to have one mean free path λ, which isn't calculated. Correlations that make electrons heavier are left out.", "These are the figures of the magnetic order that is given, and can change much with that order.", "The remaining notes are on the crystal's structure and ground state.", "Without a U, r²SCAN can turn an insulating oxide or halide with moments into a metal.", "r²SCAN can give a metal moments that are too large, or that the real one lacks, and can choose the wrong order."], "caution": "Some of these results are doubtful; see the notes after them.", "structure": {"cell": {"a": 5.227, "b": 13.775, "c": 5.483}, "sites": [["Ba", "4d", 0.236, 0.0928, 0.25], ["Rh", "4d", 0.1946, 0.8242, 0.25], ["O", "4c", 0.9574, 0.25, 0], ["F", "4d", 0.1095, 0.4112, 0.25], ["F", "4d", 0.4852, 0.2548, 0.25], ["F", "8e", 0.3248, 0.5806, 0.5059]], "relaxed_in": "r²SCAN", "starting_structure": "a guess, made by putting other elements into another crystal's structure, and relaxing or resizing it with learned potentials"}, "values": {"plasma_frequency_eV": 0.57, "rms_fermi_velocity_1e5_m_per_s": 1.29, "resistivity_times_mean_free_path_1e-16_ohm_m2": 218, "lowest_plasma_frequency_eV": 0.07, "highest_plasma_frequency_eV": 0.96, "resistivity_times_mean_free_path_along_best_axis_1e-16_ohm_m2": 80.9, "resistivity_times_mean_free_path_along_worst_axis_1e-16_ohm_m2": null, "spin_polarisation_of_current_percent": -100}, "ground_state": {"method": "r²SCAN", "program": "dft", "energy_above_hull_meV_per_atom": 0, "magnetic_order": "ferromagnetic", "kind_of_order_is_decided_in_this_method": false}, "notes_on_the_results": {"notes": ["The plasma frequency is 0.96 eV along c, 0.25 along a and 0.07 along b, with a root mean square of 0.57.", "The resistivity times λ is 80.9 × 10⁻¹⁶ Ω m² along c, 789 along a and 9700 along b, with a harmonic mean of 218. A product of over 999 isn't given as a value, since it is only rough, and the k-mesh's noise can make it far too low.", "The mean plasma frequency is 0.01 eV for the majority spin and 0.57 eV for the minority spin, which add in squares. In these sums the two spins have 0.00 and 0.11 states per eV and atom. With one relaxation time, the current's spin polarisation is 100%, in favour of the minority spin.", "A plasma frequency under 0.2 eV may be mostly the k-mesh's noise.", "The remaining notes are on the crystal's structure and ground state.", "The magnetic order is undecided, since the lowest states are too close to rank with confidence.", "The ground state's Fermi level lies about 1.1 eV below a gap of about 1.1 eV, with 4 holes between them for every 28 atoms.", "The ground state leaves out spin–orbit coupling, which is strong on Rh, and can change or remove the moments, and with them the order and any gap."]}, "run_times": {"this_property": ["r²SCAN single point with band energies, 5 runs (28 atoms, 288 k-points, spin-polarised): from 51 s (bands at 48 k-points) to 1.7 min (bands at 320 k-points) on 16 vCPUs (AMD EPYC), summing to 6.4 min.", "BoltzTraP2, band interpolation and Boltzmann transport, 3 runs (28 atoms, 10 bands): from 2 s (48 irreducible k-points) to 3 s (252 irreducible k-points) on 4 vCPUs (AMD EPYC), summing to 7 s.", "Together these used 1.7 vCPU-hours."]}}